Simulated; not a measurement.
{"material": "Pnma CoB(210) on Pnma MoO₃(100)", "family": "metals on semiconductors and insulators", "design": {"substrate": "MoO3", "film": "CoB", "fit": 1}, "method": "One abrupt interface between two stoichiometric slabs in vacuum, at 0 K, with the film strained to the substrate. Indices are on the axes of each space group's standard setting. Each crystal was relaxed beforehand in r²SCAN+rVV10 in VASP. The learned potential PET-MAD ranked its faces and endings, and with D3 chose the arrangement, and but for magnetic metals and some other magnets set the film's thinning and inner displacements and each slab's far face, which DFT holds as they are. r²SCAN+rVV10 in our DFT code (PAW, 480 eV, dipole correction) relaxed up to 6 Å on each side of the interface, and the same atoms of each slab alone, for up to three pairs of endings. The values are those of the pair with the highest work of separation less the cost of its two cuts, which is the potential's less what the bare slabs gain in DFT. Band edges are those of the unstrained bulk crystals in HSE06, plus any spin–orbit shift from r²SCAN in VASP, lined up by the atoms' potentials in each slab's middle, and followed to the interface along any field there.", "check_against_measurements": {"summary": "The barriers were compared with published measurements on 249 pairs, whatever face was measured and with a pair's two barriers related by its measured gap, and were 0.45 eV off for electrons and 0.53 for holes (root mean square), with the largest misses on wide gaps. Their differences between two substrates under one metal beat predicting none, though for electrons only narrowly without the gaps of over 5 eV, but those between two metals on one substrate didn't: they were 0.44 eV off against 0.38, though 70% of those measured at 0.2 eV or more had the right sign. The works were compared with those of 62 pairs, mostly from liquid drops on ceramics or glass and then raised by 28% (the median by which the solid metals' calculated surface energies exceed their liquids' measured surface tensions), and were 0.76 J/m² too high on average, most of all on nitrides, SiC and diamond, and their differences were worse than predicting none (1.04 against 0.54 J/m²). The dipole is unchecked. Where two metals' barriers were calculated to differ by 0.65 eV or more, the measured difference was typically a third of that, so a ranking of metals is the calculation's, and may not hold in real contacts. The 25 electron barriers that were calculated at 0.6 eV or less, with 1.5 eV or more for holes, were 0.5 eV too low on average. About a fifth of the library was added after this comparison: most of its magnets, ordered alloys and semimetals, every crystal of over 24 atoms, and those with Pr, Nd or a noble gas. Eleven electron barriers with those metals, seven of them Cr's, were then 0.77 eV off, or 0.43 without Cr on BN, which was 2.2 eV too low. Three more were stopped unfinished.", "properties": {"electron barrier": {"bar": "missed, with an error in a change of substrate of 0.63 eV, against a bar of 0.40 and 1.31 for predicting no change", "least_change_taken_as_resolved": "0.65 eV"}, "hole barrier": {"bar": "missed, with an error in a change of substrate of 0.80 eV, against a bar of 0.40 and 1.71 for predicting no change", "least_change_taken_as_resolved": "0.8 eV"}}, "failed": {"a barrier's change between two metals on one substrate": "an error of 0.44 eV, against a bar of 0.40 and 0.38 for predicting no change", "work of separation": "an error in a change of 1.04 J/m², against a bar of 0.45 and 0.54 for predicting no change"}}, "known_limit": "Against measurements of liquid metals on crystals with a gap, this method's works of separation did worse than predicting no change. They are those of ideal, clean faces, and can be many times the measured ones, above all on diamond, SiC and nitrides.", "warnings": ["Nothing tests how far the two crystals would react in time, or whether this interface could be grown. Other faces, endings or oxygen contents can give very different values."], "caution": "Some of these results are doubtful; see the notes after them.", "substrate": {"formula": "MoO3", "space_group": "Pnma", "lattice_lengths_A": [13.616, 3.687, 3.901], "face": "(100)", "cells_in_the_ending": 1, "outer_planes_before_relaxing": "O, MoO at 1.8 Å, O at 2.2 Å", "on_the_relaxed_bare_face": "each element's outermost atom lies at a depth of 0.0 Å for O and 1.7 Å for Mo", "hse06_gap_eV": 3.2, "r2scan_rvv10_gap_without_spin_orbit_coupling_eV": 2.25, "spin_orbit_coupling_included": true, "bare_ionisation_energy_eV": 9.53, "bare_electron_affinity_eV": 6.32}, "film": {"formula": "CoB", "space_group": "Pnma", "lattice_lengths_A": [5.106, 3.041, 3.88], "face": "(210)", "cells_in_the_ending": 1, "outer_planes_before_relaxing": "Co₂B₂, Co₂B₂ at 0.6 Å, Co₂B₂ at 2.0 Å, Co₂B₂ at 2.6 Å", "on_the_relaxed_bare_face": "each element's outermost atom lies at a depth of 0.0 Å for B and 0.2 Å for Co", "note": "The lattice lengths are the unstrained crystal's, and the bare levels the strained film's.", "bare_work_function_eV": 5.35}, "fit": "1 cell of CoB(210) on 2 of MoO₃(100), with [001] along [010], in 28.8 Å² and 96 atoms; the film is strained by −1.7% and −5.0% in the plane and +3.2% along its normal", "values": {"electron_barrier_eV": 0.26, "hole_barrier_eV": 2.94, "work_of_separation_J_per_m2": 1.09, "shortest_distance_across_A": 1.82, "interface_dipole_eV": -1.24}, "standard_errors": {"electron_barrier_eV": 0.2, "hole_barrier_eV": 0.2, "interface_dipole_eV": 0.2}, "definitions": {"electron_barrier_eV": "The substrate's conduction edge less the Fermi level.", "hole_barrier_eV": "The Fermi level less the substrate's valence edge.", "work_of_separation_J_per_m2": "The energy to part the interface into two relaxed slabs, with the film still strained.", "shortest_distance_across_A": "The shortest distance between an atom of the substrate and one of the film.", "interface_dipole_eV": "How far joining raises the film's levels against the substrate's, from where a common vacuum level puts them.", "standard_errors": "Rough allowances for tied endings, a field in a slab, charge in r²SCAN's bands or a semimetal's gap on the k-mesh. They aren't statistical, and leave out the method's own error."}, "search": ["the learned potential PET-MAD, with D3's dispersion, relaxed 32 placings, and has a work of separation of 1.23 J/m² for this one", "MoO₃ ends, before relaxing and in one cell of its face, in O, MoO at 1.8 Å, O at 2.2 Å", "CoB ends, before relaxing and in one cell of its face, in Co₂B₂, Co₂B₂ at 0.6 Å, Co₂B₂ at 2.0 Å, Co₂B₂ at 2.6 Å"], "other_endings": [], "bonding": "shortest distance across 1.82 Å (Co–O, the film's atom first); contacts within 1.17 times their covalent radii and 0.7 Å of both atoms' shortest: Co–O 7.0 per nm² at 1.82 Å", "structure": {"cell_A": [[3.687, 0.0, 0.0], [0.0, 7.803, 0.0], [0.0, 0.0, 46.08]], "symbols": "O Mo O O O O Mo O O Mo O O O O Mo O O Mo O O O O Mo O O Mo O O O O Mo O O Mo O O O O Mo O O Mo O O O O Mo O B B Co Co Co Co B B B B Co Co Co Co B B B B Co Co Co Co B B B B Co Co Co Co B B B B Co Co Co Co B B B B Co Co Co Co B B", "substrate_atoms": 48, "positions_from_the_learned_potential_A": [[0.92, 0.11, 6.79], [0.92, 0.28, 8.45], [0.92, 2.02, 8.66], [2.76, 7.79, 8.99], [0.92, 3.9, 10.82], [2.76, 1.88, 11.12], [2.76, 3.61, 11.35], [2.77, 3.77, 13.02], [0.92, 1.82, 13.61], [0.92, 1.65, 15.28], [0.92, 3.82, 15.5], [2.77, 1.95, 15.81], [0.92, 1.95, 17.63], [2.77, 0.08, 17.94], [2.77, 2.25, 18.16], [2.77, 2.08, 19.83], [0.92, 0.13, 20.42], [0.89, 0.27, 22.08], [0.91, 2.0, 22.34], [2.73, 7.79, 22.72], [0.99, 3.89, 24.62], [2.77, 1.87, 24.9], [2.86, 3.6, 25.06], [2.96, 3.76, 26.77], [0.92, 4.01, 6.79], [0.92, 4.18, 8.45], [0.92, 5.92, 8.66], [2.76, 3.89, 8.99], [0.92, 0.0, 10.82], [2.76, 5.78, 11.12], [2.76, 7.51, 11.35], [2.77, 7.67, 13.02], [0.92, 5.72, 13.61], [0.92, 5.55, 15.28], [0.92, 7.72, 15.5], [2.77, 5.85, 15.81], [0.92, 5.85, 17.63], [2.77, 3.98, 17.94], [2.77, 6.15, 18.16], [2.77, 5.99, 19.83], [0.92, 4.04, 20.42], [0.96, 4.17, 22.08], [0.96, 5.9, 22.35], [2.8, 3.89, 22.7], [0.87, 7.78, 24.61], [2.76, 5.77, 24.9], [2.68, 7.5, 25.06], [2.56, 7.69, 26.77], [1.35, 6.83, 39.29], [0.5, 2.93, 39.29], [0.49, 4.95, 39.07], [1.36, 1.05, 39.07], [3.22, 7.26, 38.7], [2.32, 3.36, 38.7], [2.33, 5.44, 38.73], [3.21, 1.54, 38.72], [1.39, 4.56, 37.33], [0.46, 0.66, 37.33], [0.46, 2.7, 37.16], [1.39, 6.6, 37.16], [3.23, 5.03, 36.71], [2.31, 1.13, 36.71], [2.31, 3.2, 36.6], [3.23, 7.1, 36.6], [1.39, 2.3, 35.32], [0.47, 6.2, 35.32], [0.46, 0.46, 35.17], [1.4, 4.37, 35.17], [3.23, 2.78, 34.73], [2.31, 6.68, 34.73], [2.31, 0.95, 34.57], [3.23, 4.85, 34.57], [1.38, 0.01, 33.31], [0.47, 3.92, 33.31], [0.46, 5.99, 33.15], [1.39, 2.08, 33.15], [3.24, 0.49, 32.7], [2.3, 4.39, 32.7], [2.31, 6.48, 32.57], [3.23, 2.58, 32.57], [1.4, 5.58, 31.3], [0.46, 1.67, 31.3], [0.45, 3.75, 31.11], [1.4, 7.65, 31.12], [3.25, 6.08, 30.74], [2.29, 2.18, 30.74], [2.32, 4.23, 30.53], [3.22, 0.32, 30.53], [1.37, 3.35, 29.2], [0.48, 7.25, 29.2], [0.46, 1.52, 29.21], [1.4, 5.42, 29.22], [3.22, 3.82, 28.61], [2.33, 7.72, 28.6], [2.32, 1.95, 28.69], [3.22, 5.85, 28.69]], "relaxed_positions_A": [[0.92, 0.11, 6.79], [0.92, 0.28, 8.45], [0.92, 2.02, 8.66], [2.76, 7.79, 8.99], [0.92, 3.9, 10.82], [2.76, 1.88, 11.12], [2.76, 3.61, 11.35], [2.77, 3.77, 13.02], [0.92, 1.82, 13.61], [0.92, 1.65, 15.28], [0.92, 3.82, 15.5], [2.77, 1.95, 15.81], [0.92, 1.95, 17.63], [2.77, 0.08, 17.94], [2.77, 2.25, 18.16], [2.77, 2.08, 19.83], [0.92, 0.13, 20.42], [0.9, 0.29, 22.08], [0.92, 2.03, 22.3], [2.74, 7.81, 22.66], [0.97, 3.91, 24.42], [2.77, 1.89, 24.81], [2.84, 3.65, 24.93], [3.01, 3.8, 26.65], [0.92, 4.01, 6.79], [0.92, 4.18, 8.45], [0.92, 5.92, 8.66], [2.76, 3.89, 8.99], [0.92, 0.0, 10.82], [2.76, 5.78, 11.12], [2.76, 7.51, 11.35], [2.77, 7.67, 13.02], [0.92, 5.72, 13.61], [0.92, 5.55, 15.28], [0.92, 7.72, 15.5], [2.77, 5.85, 15.81], [0.92, 5.85, 17.63], [2.77, 3.98, 17.94], [2.77, 6.15, 18.16], [2.77, 5.99, 19.83], [0.92, 4.04, 20.42], [0.95, 4.19, 22.08], [0.93, 5.93, 22.3], [2.79, 3.91, 22.66], [0.87, 7.81, 24.42], [2.77, 5.79, 24.81], [2.69, 7.55, 24.93], [2.53, 7.7, 26.65], [1.35, 6.87, 39.21], [0.5, 2.97, 39.21], [0.49, 5.0, 38.99], [1.36, 1.1, 39.0], [3.22, 7.31, 38.62], [2.32, 3.4, 38.63], [2.33, 5.49, 38.65], [3.21, 1.59, 38.64], [1.39, 4.61, 37.25], [0.46, 0.71, 37.26], [0.46, 2.75, 37.08], [1.39, 6.65, 37.08], [3.23, 5.08, 36.63], [2.31, 1.17, 36.63], [2.31, 3.24, 36.52], [3.23, 7.15, 36.52], [1.38, 2.34, 35.24], [0.47, 6.25, 35.24], [0.45, 0.51, 35.09], [1.4, 4.41, 35.09], [3.23, 2.83, 34.65], [2.3, 6.73, 34.65], [2.31, 1.0, 34.49], [3.23, 4.9, 34.49], [1.38, 0.06, 33.24], [0.47, 3.96, 33.24], [0.46, 6.03, 33.07], [1.39, 2.13, 33.07], [3.24, 0.54, 32.62], [2.3, 4.44, 32.62], [2.31, 6.53, 32.47], [3.23, 2.62, 32.47], [1.38, 5.61, 31.21], [0.47, 1.7, 31.21], [0.46, 3.78, 31.01], [1.39, 7.68, 31.01], [3.23, 6.11, 30.63], [2.31, 2.21, 30.63], [2.32, 4.25, 30.44], [3.22, 0.35, 30.44], [1.37, 3.35, 29.09], [0.48, 7.25, 29.09], [0.47, 1.52, 29.11], [1.38, 5.42, 29.11], [3.22, 3.8, 28.46], [2.32, 7.71, 28.46], [2.32, 1.95, 28.59], [3.22, 5.85, 28.59]], "largest_force_eV_per_A": 0.06}, "notes_on_the_results": {"warnings": ["The Fermi level has reached r²SCAN's own conduction band, whose carriers hold it back, so the barriers are less sure. The edges are read just behind the relaxed atoms."]}, "run_times": ["structure search with the learned potential PET-MAD and D3 (96 atoms): 136 s on 16 vCPUs (Intel Xeon).", "r²SCAN+rVV10 potentials and edges of a bulk crystal in our DFT code (16 atoms): 6 s on 16 vCPUs (AMD EPYC).", "HSE06 band edges of a bulk crystal in our DFT code (16 atoms): 13 s on 16 vCPUs (Intel Xeon).", "r²SCAN+rVV10 relaxation of a slab in our DFT code, 3 runs (48 to 96 atoms): 33 to 333 s each on 16 vCPUs (AMD EPYC).", "r²SCAN+rVV10 single point of a slab in our DFT code, 3 runs (48 to 96 atoms): 33 to 273 s each on 16 vCPUs (AMD EPYC)."]}